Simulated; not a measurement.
{"property": "nucleation of a metal on a surface: a small cluster, flat against heaped", "metal": "Sb", "atoms": 3, "substrate": "bare TaC(100)", "series": ["Sb clusters on bare TaC(100), by the number of atoms", "Clusters of 3 atoms on bare TaC(100), by the metal", "Clusters of 3 Sb atoms, by the substrate"], "slab": "The slab was cut from the bulk crystal, with 4 atomic layers. The lowest 2 are held at the bulk's places. Its cell has 104 atoms. ", "method": "Plane-wave PAW DFT, with a dipole correction, a 3×3 k-mesh and 0.15 eV of Gaussian smearing, from which the energies are extrapolated to none. r²SCAN+rVV10 (cutoff 450 eV) chose the structures. RPBE (420 eV) and PBEsol (420 eV) relaxed those again wherever they give a value, with no wider search. All are on r²SCAN+rVV10's lattice. In the DFT code each final energy had a search for lower electronic states with collinear spins, which doesn't try every magnetic order. There is no spin–orbit, zero-point or thermal term, and no vibrations were calculated. The free atom is in each method's lowest state, which needn't be the real atom's.", "search": "The learned potentials PET-MAD-S v1.6.0 and PET-OMat-S v1.0.0 (with D3) and a third one relaxed 370 random, grown and altered starts, and any that split or came within 4.3 Å of its periodic image was dropped. r²SCAN+rVV10 at 450 eV on a 2×2 k-mesh shifted off Γ began to relax 15 of their low structures, and went on with 7, of which 2 had the full settings. A potential also chose some of the relaxations' steps, but every structure here ends on DFT's own forces (at most 0.06 eV/Å, or 0.08 in the other relaxed methods).", "definitions": "A cluster is heaped if an atom sits on top of others, or stands over 1.2 Å above one and clearly further from the slab, so an upright one counts. Any other is called flat, and can be tilted, puckered or even three-dimensional. Either may be a saddle. One under which a bond of the slab has parted counts apart, as reacted. Reactions, alloying and defects weren't searched for. But for their difference, the energies are of the lower of flat and heaped, and a positive binding is a gain.", "known_errors": "This method missed our own marks against measurements. In r²SCAN+rVV10, dimers' binding on metals had a median error of 47% (0.09 eV; always guessing the measured median gives 34%), too strong in 6 of 14, with the right sign in 10 of 11 changes over 0.1 eV. Lone atoms' binding, nearly all on metals, had a median error of 26% (0.53 eV; always guessing the measured median gives 15%), too strong in 21 of 26, with the right sign in 48 of 62 changes over 0.1 eV. Whether the flat cluster of six is the lower gave the observed wetting in 50 of 59 pairs, and wrongly said 'wets' in 9 and 'does not wet' in 0, while guessing that metals alone are wetted gets 50. No nitride, silica or passivated face was among these. A search of twice the effort from another seed, on 25 random pairs of this sort, ended over 0.1 eV lower for 8 of 129 structures and as much higher for 1 (by at most 1.2 eV, or 11% of that one's binding against free atoms). It found 6 forms that the first hadn't, and missed 3. With a denser mesh (and a metal one layer thicker) or a wider sheet, the binding per atom of 12 clusters of four against free atoms moved by at most 0.09 eV (2%). Heaped less flat moved by at most 0.11 eV (10% of its mean size), but for one case whose new search missed the lowest heap, by 2.0 eV.", "energies_eV": {"binding per atom, against lone adatoms": {"r²SCAN+rVV10": -0.3, "RPBE": -0.26, "PBEsol": -0.22}, "binding of the last atom, against a lone adatom": {"r²SCAN+rVV10": 0.2, "RPBE": 0.01}, "binding per atom, against free atoms": {"r²SCAN+rVV10": 3.07, "RPBE": 2.36, "PBEsol": 3.37}}, "agreement_on_the_sign": {"binding per atom, against lone adatoms": "all 3 methods agree"}, "forms_not_found": {"heaped": "Of the heaped structures that r²SCAN+rVV10 followed, 6 became flat."}, "structures_in_r²SCAN+rVV10": {"surface_cell_ang": [[11.35, 0.0], [0.0, 11.35]], "flat": {"shape": "a line", "raised_atoms": 0, "distances_between_neighbours_ang": [3.47, 3.53], "each_atom's_nearest_in_the_slab_ang": ["C 2.19", "C 2.16", "C 2.19"], "heights_over_the_clean_slab's_highest_atom_but_H_ang": [2.04, 2.07, 2.04], "largest_move_of_a_slab_atom_but_H_ang": 0.12, "bader_charge_e": -0.01, "atoms'_Hirshfeld_moments_muB": [0.0, 0.0, 0.0], "moment_of_the_cell_muB": 0.0, "work_function_eV": 3.89, "binding_within_the_cluster_lifted_off_and_frozen_eV": 1.53, "binding_of_that_frozen_cluster_to_the_slab_eV": 7.7, "distance_to_its_periodic_image_ang": 6.8, "atoms_from_its_middle_ang": ["Sb -2.91 1.96 -0.01", "Sb 0.02 -0.01 0.02", "Sb 2.90 -1.95 -0.01"], "nearest_slab_atoms_ang": ["C -0.02 0.01 -2.14", "C -2.61 1.74 -2.17", "C 2.57 -1.72 -2.16", "Ta 3.06 -3.99 -2.18", "Ta -3.10 4.01 -2.18", "Ta 4.85 -1.31 -2.18", "Ta -4.89 1.33 -2.18", "Ta 0.37 -2.26 -2.17", "Ta 2.23 0.52 -2.17", "Ta -0.41 2.28 -2.17", "Ta -2.28 -0.49 -2.18"]}}, "lone_adatom": {"binding_against_the_free_atom_eV": {"r²SCAN+rVV10": 3.37, "RPBE": 2.62, "PBEsol": 3.6}, "in_r²SCAN+rVV10": {"each_atom's_nearest_in_the_slab_ang": ["C 2.16"], "heights_over_the_clean_slab's_highest_atom_but_H_ang": [2.01], "largest_move_of_a_slab_atom_but_H_ang": 0.15, "bader_charge_e": -0.14, "atoms'_Hirshfeld_moments_muB": [0.0], "moment_of_the_cell_muB": 0.0, "work_function_eV": 3.81}}, "free_atom's_unpaired_electrons": {"r²SCAN+rVV10": 3.0, "RPBE": 3.0, "PBEsol": 3.0}, "clean_slab_in_r²SCAN+rVV10": {"work_function_eV": 3.57}, "other_runs": "Those of the lone adatom, the clean slab and the other references are in this pair's record of two atoms, and each smaller cluster's in its own.", "run_times": ["relaxations with a learned potential, and not DFT, 3 runs (107 atoms): 1 to 11 s each on one shared H100.", "search for a cluster's structures on the learned potential PET-MAD-S v1.6.0 (107 atoms): 459 s on 8 vCPUs (AMD EPYC).", "search for a cluster's structures on the learned potential PET-OMat-S v1.0.0 (107 atoms): 368 s on 8 vCPUs (Intel Xeon).", "r²SCAN+rVV10 points of a first look at a cluster, in the DFT code, 5 runs (107 atoms): 12 to 16 s each on one H100.", "r²SCAN+rVV10 points of a first look at a cluster (first steps chosen on PET-OMat-S v1.0.0, corrected to them), in the DFT code, 7 runs (107 atoms): 18 to 27 s each on one H100.", "r²SCAN+rVV10 points of a first look at a cluster (first steps chosen on PET-MAD-S v1.6.0, corrected to them), in the DFT code, 3 runs (107 atoms): 20 to 21 s each on one H100.", "r²SCAN+rVV10 points that relax a cluster (first steps chosen on PET-MAD-S v1.6.0, corrected to them), in the DFT code, 2 runs (107 atoms): 56 to 59 s each on one H100.", "r²SCAN+rVV10 points that relax a cluster (first steps chosen on PET-OMat-S v1.0.0, corrected to them), in the DFT code, 3 runs (107 atoms): 36 to 60 s each on one H100.", "r²SCAN+rVV10 points that relax a cluster, with the search for lower states, in the DFT code, 3 runs (107 atoms): 54 to 230 s each on one H100.", "RPBE points that relax a cluster, with the search for lower states, in the DFT code (107 atoms): 35 s on one H100.", "PBEsol points that relax a cluster, with the search for lower states, in the DFT code (107 atoms): 44 s on one H100.", "r²SCAN+rVV10 single points of a cluster lifted off its slab, with the search for lower states, in the DFT code (3 atoms): 12 s on one H100."]}